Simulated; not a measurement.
{"property": "ideal tensile strength", "host": "Ag", "host_structure": "fcc", "load": "tension along [1 1 1]", "series": ["Ideal strengths of fcc Ag", "The ideal strength of fcc crystals in tension along [1 1 1]"], "definition": "The crystal is stretched along [1 1 1], which is z, with its atoms and the other five stresses relaxed. The x axis is along [1 -1 0]. The ideal strength is the first peak of the true stress against the engineering strain, along a path that keeps the cell's periodicity and the symmetry that the load leaves. It is an upper bound for a crystal with no defects, and real ones usually fail far below it.", "method": "r²SCAN, PBEsol and RPBE each relaxed the crystal and followed its own path, in VASP 6.6.1 (a patched build), in a cell of 1 atom with 39,304 k-points and Methfessel–Paxton smearing of 0.3 eV. All values are from plane waves to 600 eV and the PAW dataset Ag_sv_GW. Stresses were corrected for the basis's Pulay stress. An optimiser of ours relaxed whatever the load's symmetry leaves free, until what was left should change the stress by about 1% or 0.02 GPa, though a point, even the peak, can be some 6% high where the crystal is about to give way. The highest point was then nudged, within that symmetry, and relaxed again more tightly. A fall of under 2% or 0.12 GPa isn't counted as a peak. The peak is the highest calculated point, so its strain can be off by half a step, and its stress can be about 2% low. The runs had no spin. r²SCAN's path was tested near its highest stress, and further back if it was unstable there. The test took the phonons by finite displacements (Phonopy), at the 32 wavevectors of a supercell of 32 atoms with 250 k-points, and long waves in every direction from the elastic constants under that stress. It misses instabilities at other wavevectors, and any that has healed by that strain. Wavevectors are in the conventional cell's reciprocal vectors. There is no spin–orbit coupling, zero-point motion or temperature.", "known_errors": "On the cases calculated so far, the main method missed its check against published measurements, most of them taken from abstracts or at second hand: the limit in tension should be at least the strength of the best whiskers, nanowires and sheets, and was 2.4 times that at the median of 31 axes. But it was over 10% below in 5, mostly fcc metals along [1 1 0], whose measurements are themselves doubtful. Over all, the order was right in 84% of the pairs whose measurements differ by over 30%. In a sample of cases, a finer k-mesh with less smearing moved most peaks by under 1%, but several metals' by up to 7%. Where a curve pauses, the mesh can also decide whether that pause counts as the first peak, and so change the value severalfold. Single points in a second code, our DFT code, on the same structures gave most peak stresses within 2%, and all over 1 GPa within 6%. A metal's first slope is less certain than its peak. ", "peak_stress_GPa": {"r2SCAN": 12.4, "PBEsol": 14.8, "RPBE": 8.94}, "agreement": "The methods span 5.86 GPa, or 49% of their mean size.", "strain_at_the_peak_percent": {"r2SCAN": 21.3, "PBEsol": 22.5, "RPBE": 20.0}, "how_the_path_ends": {"r2SCAN, PBEsol and RPBE": "The stress passes through a smooth peak."}, "earlier_instability": "In r²SCAN the path becomes unstable at about 9.3% strain and 8.72 GPa, which is 70% of its highest stress, by a long elastic wave that runs along about (0.5, 0.9, 0) in x, y and z and moves the atoms along (0.1, 0, 1). Beyond that the crystal would leave this path. It may fail there, or turn into a less symmetric form that carries more, which wasn't followed.", "peak_stress_over_modulus_under_this_load_r2SCAN": 0.113, "unstrained_crystal": {"space_group": "Fm-3m (225)", "conventional_cell_to_which_the_indices_refer": {"r2SCAN": {"a_ang": 4.106}, "PBEsol": {"a_ang": 4.055}, "RPBE": {"a_ang": 4.211}}, "modulus_under_this_load_from_the_elastic_constants_r2SCAN_GPa": 110, "the_same_from_a_parabola_through_the_path's_first_three_points_r2SCAN_GPa": 108, "structure_r2SCAN": {"cell_ang": [[-1.452, -0.838, 2.371], [1.452, -0.838, 2.371], [0.0, 1.676, 2.371]], "atoms_ang": ["Ag 0.000 0.000 0.000"]}}, "path_r2SCAN": {"columns": ["strain_percent", "stress_GPa", "energy_meV_per_atom", "volume_change_percent", "strain_along_x_percent", "strain_along_y_percent", "the_Ag–Ag_bond_that_stretches_most_ang"], "rows": ["0.0 | 0.0 | 0.0 | 0.0 | 0.0 | 0.0 | 2.903", "1.0 | 1.08 | 0.6 | 0.4 | -0.3 | -0.3 | 2.92", "2.5 | 2.69 | 3.6 | 1.0 | -0.7 | -0.7 | 2.945", "5.0 | 5.27 | 14.3 | 2.4 | -1.3 | -1.3 | 2.989", "7.5 | 7.46 | 31.1 | 3.8 | -1.7 | -1.7 | 3.034", "10.0 | 9.17 | 53.0 | 5.4 | -2.1 | -2.1 | 3.081", "12.5 | 10.4 | 78.4 | 7.0 | -2.5 | -2.5 | 3.128", "15.0 | 11.4 | 106.4 | 8.7 | -2.8 | -2.8 | 3.176", "17.5 | 12.0 | 136.3 | 10.6 | -3.0 | -3.0 | 3.225", "20.0 | 12.3 | 167.2 | 12.4 | -3.2 | -3.2 | 3.275", "21.3 | 12.4 | 183.6 | 13.4 | -3.3 | -3.3 | 3.301", "22.5 | 12.3 | 198.5 | 14.3 | -3.4 | -3.4 | 3.325", "23.8 | 12.1 | 213.9 | 15.3 | -3.5 | -3.5 | 3.35", "25.0 | 11.8 | 229.0 | 16.2 | -3.6 | -3.6 | 3.376"]}, "tests_of_stability_r2SCAN": {"columns": ["strain_percent", "lowest_phonon", "stiffness_of_the_softest_long_wave_GPa"], "rows": ["5.0 | 1.68 THz at q = (0.5, 0.5, 0.5) | 9.1", "7.5 | 1.45 THz at q = (0, 0.5, -0.5) | 3.9", "10.0 | 1.06 THz at q = (0, 0.5, -0.5) | -1.4", "17.5 | 0.99i THz at q = (0, 0.5, -0.5) | -8.2"]}, "path_PBEsol_strain_percent_and_stress_GPa": "0.0 0.0; 1.0 1.32; 2.5 3.25; 5.0 6.24; 7.5 8.79; 10.0 10.8; 12.5 12.3; 15.0 13.4; 17.5 14.2; 20.0 14.6; 22.5 14.8; 25.0 14.5; 27.5 13.6", "path_RPBE_strain_percent_and_stress_GPa": "0.0 0.0; 1.0 0.85; 2.5 2.1; 5.0 4.04; 7.5 5.68; 10.0 6.93; 12.5 7.86; 15.0 8.49; 17.5 8.83; 20.0 8.94; 22.5 8.7", "at_the_highest_stress_r2SCAN": {"space_group": "R-3m (166)", "stresses_xx_yy_zz_yz_xz_xy_GPa_tension_positive": [0.0, 0.0, 12.4, 0.0, 0.0, 0.0], "bonds_in_the_cell_with_their_lengths_unstrained_and_here_ang": ["3 Ag–Ag: 2.90 to 3.30", "3 Ag–Ag: 2.90 to 2.81"], "structure": {"cell_ang": [[-1.404, -0.81, 2.876], [1.404, -0.81, 2.876], [0.0, 1.621, 2.876]], "atoms_ang": ["Ag 0.000 0.000 0.000"]}}, "run_times": ["r²SCAN relaxation of the crystal, in VASP (1 atoms): 276 s on 16 vCPUs (AMD EPYC).", "r²SCAN relaxations along the path, in VASP, 3 runs (1 atoms): 1,426 to 1,462 s each on 16 vCPUs (AMD EPYC).", "r²SCAN phonons and stiffness of the unstrained crystal, in VASP (32 atoms): 4,095 s on 32 vCPUs (AMD EPYC).", "r²SCAN phonons and stiffness of the strained crystal, in VASP, 4 runs (32 atoms): 9,137 to 16,792 s each on 32 vCPUs (AMD EPYC).", "PBEsol relaxation of the crystal, in VASP (1 atoms): 75 s on 16 vCPUs (AMD EPYC).", "PBEsol relaxations along the path, in VASP, 2 runs (1 atoms): 855 to 1,283 s each on 16 vCPUs (AMD EPYC).", "RPBE relaxation of the crystal, in VASP (1 atoms): 79 s on 16 vCPUs (AMD EPYC).", "RPBE relaxations along the path, in VASP (1 atoms): 1,477 s on 16 vCPUs (AMD EPYC)."]}